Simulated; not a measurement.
{"series": "Adsorption of Pt(MeCp)Me3 on H-ended (100) faces", "what_changes": "the semiconductor", "about": "These values are gathered from the members' own records, and the series may have further members that aren't given here. A pair of members is compared in the methods that have both. The methods disagree on it if two put it in opposite orders, each by more than any stated margin, and it's otherwise too close to tell if one is within that margin. Signs are counted likewise. A percentage is null where the mean size is within the margin. Agreement between methods doesn't show that they're right.", "quantities": [{"quantity": "adsorption energy, in eV", "methods_and_checks": ["Plane-wave PAW DFT, with one adsorbate in a periodic slab's cell. A learned potential proposed the poses, r²SCAN+rVV10 relaxed the best, and the other functionals took its lowest structure, which they relaxed again on metals and left as it was elsewhere, so another form may be lower in them. Each value is for the lowest structure found in which the adsorbate stays whole, counted from the clean slab and the free adsorbate, and is negative for binding. A member that reacted in every start, or in effect in its lowest structure, is missing. Reactions weren't searched for and no barrier was calculated, so a member with no remark on a lower product may be only metastable too. Members can also differ in their cell, as each one's coverage shows, and unlike surfaces in their slab's thickness and in how fully they're ended."], "members": [{"member": "Si(100)-(2×1), with one H on each dimer atom", "note": "0.8 per nm²; no bond to the surface; its class is unchecked against measurements", "r²SCAN+rVV10": -0.52, "rev-vdW-DF2": -0.51, "RPBE-D3": -0.53, "HSE06-D3": -0.68, "ωB97M-V": -0.65}, {"member": "Si₀.₅Ge₀.₅(100)-(2×1), with one H on each dimer atom", "note": "0.8 per nm²; no bond to the surface; its class is unchecked against measurements", "r²SCAN+rVV10": -0.53, "rev-vdW-DF2": -0.5, "RPBE-D3": -0.54, "HSE06-D3": -0.71, "ωB97M-V": -0.67}, {"member": "Ge(100)-(2×1), with one H on each dimer atom", "note": "0.8 per nm²; no bond to the surface; its class is unchecked against measurements", "r²SCAN+rVV10": -0.54, "rev-vdW-DF2": -0.47, "RPBE-D3": -0.53, "HSE06-D3": -0.71, "ωB97M-V": -0.67}], "agreement": {"margin": 0.05, "all methods": {"on_each_member's_sign": {"agree": 3, "disagree": 0}, "on_each_pair's_order": {"agree": 0, "disagree": 0, "too_close_to_tell": 3}}, "rev-vdW-DF2 against r²SCAN+rVV10": {"on_each_member's_sign": {"agree": 3, "disagree": 0}, "on_each_pair's_order": {"agree": 0, "disagree": 0, "too_close_to_tell": 3}, "mean_difference": 0.0367, "mean_absolute_difference_as_percent_of_the_mean_size": 6.9, "mean_absolute_difference_in_changes_between_members_as_percent_of_their_mean_size": null}, "RPBE-D3 against r²SCAN+rVV10": {"on_each_member's_sign": {"agree": 3, "disagree": 0}, "on_each_pair's_order": {"agree": 0, "disagree": 0, "too_close_to_tell": 3}, "mean_difference": -0.00333, "mean_absolute_difference_as_percent_of_the_mean_size": 1.9, "mean_absolute_difference_in_changes_between_members_as_percent_of_their_mean_size": null}, "HSE06-D3 against r²SCAN+rVV10": {"on_each_member's_sign": {"agree": 3, "disagree": 0}, "on_each_pair's_order": {"agree": 0, "disagree": 0, "too_close_to_tell": 3}, "mean_difference": -0.17, "mean_absolute_difference_as_percent_of_the_mean_size": 32.1, "mean_absolute_difference_in_changes_between_members_as_percent_of_their_mean_size": null}, "ωB97M-V against r²SCAN+rVV10": {"on_each_member's_sign": {"agree": 3, "disagree": 0}, "on_each_pair's_order": {"agree": 0, "disagree": 0, "too_close_to_tell": 3}, "mean_difference": -0.133, "mean_absolute_difference_as_percent_of_the_mean_size": 25.2, "mean_absolute_difference_in_changes_between_members_as_percent_of_their_mean_size": null}}}]}